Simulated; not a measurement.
{"series": "Adsorption of AlMe2Cl on the hydroxylated (100) faces of Si and Ge", "what_changes": "the share of Ge", "about": "These values are gathered from the members' own records, and the series may have further members that aren't given here. A pair of members is compared in the methods that have both. The methods disagree on it if two put it in opposite orders, each by more than any stated margin, and it's otherwise too close to tell if one is within that margin. Signs are counted likewise. A percentage is null where the mean size is within the margin. Agreement between methods doesn't show that they're right.", "quantities": [{"quantity": "adsorption energy, in eV", "methods_and_checks": ["Plane-wave PAW DFT, with one adsorbate in a periodic slab's cell. A learned potential proposed the poses, r²SCAN+rVV10 relaxed the best, and the other functionals took its lowest structure, which they relaxed again on metals and left as it was elsewhere, so another form may be lower in them. Each value is for the lowest structure found in which the adsorbate stays whole, counted from the clean slab and the free adsorbate, and is negative for binding. A member that reacted in every start, or in effect in its lowest structure, is missing. Reactions weren't searched for and no barrier was calculated, so a member with no remark on a lower product may be only metastable too. Members can also differ in their cell, as each one's coverage shows, and unlike surfaces in their slab's thickness and in how fully they're ended."], "members": [{"member": "Si(100)-(2×1), with one OH and one H on each dimer, and every OH on the same side of the row", "note": "0.8 per nm²; Al bonded to the surface's O at 1.91 Å, hydrogen-bonded; counted from a metastable form of the clean slab; counted from the monomer, though its vapour can be largely dimers; its class is unchecked against measurements", "r²SCAN+rVV10": -1.62, "rev-vdW-DF2": -1.49, "RPBE-D3": -1.32, "HSE06-D3": -1.65, "ωB97M-V": -1.66}, {"member": "Si₀.₅Ge₀.₅(100), with OH on each dimer's Si and H on its Ge, on alternate sides of the row", "note": "0.8 per nm²; Al bonded to the surface's O at 1.92 Å, hydrogen-bonded; counted from the monomer, though its vapour can be largely dimers; its class is unchecked against measurements", "r²SCAN+rVV10": -1.6, "rev-vdW-DF2": -1.43, "RPBE-D3": -1.35, "HSE06-D3": -1.65, "ωB97M-V": -1.64}, {"member": "Ge(100)-(2×1), with one OH and one H on each dimer, and every OH on the same side of the row", "note": "0.8 per nm²; Al bonded to the surface's O at 1.87 Å, hydrogen-bonded; counted from the monomer, though its vapour can be largely dimers; its class is unchecked against measurements", "r²SCAN+rVV10": -1.92, "rev-vdW-DF2": -1.76, "RPBE-D3": -1.6, "HSE06-D3": -1.94, "ωB97M-V": -1.95}], "agreement": {"margin": 0.05, "all methods": {"on_each_member's_sign": {"agree": 3, "disagree": 0}, "on_each_pair's_order": {"agree": 2, "disagree": 0, "too_close_to_tell": 1}}, "rev-vdW-DF2 against r²SCAN+rVV10": {"on_each_member's_sign": {"agree": 3, "disagree": 0}, "on_each_pair's_order": {"agree": 2, "disagree": 0, "too_close_to_tell": 1}, "mean_difference": 0.153, "mean_absolute_difference_as_percent_of_the_mean_size": 8.9, "mean_absolute_difference_in_changes_between_members_as_percent_of_their_mean_size": 12.5}, "RPBE-D3 against r²SCAN+rVV10": {"on_each_member's_sign": {"agree": 3, "disagree": 0}, "on_each_pair's_order": {"agree": 2, "disagree": 0, "too_close_to_tell": 1}, "mean_difference": 0.29, "mean_absolute_difference_as_percent_of_the_mean_size": 16.9, "mean_absolute_difference_in_changes_between_members_as_percent_of_their_mean_size": 21.9}, "HSE06-D3 against r²SCAN+rVV10": {"on_each_member's_sign": {"agree": 3, "disagree": 0}, "on_each_pair's_order": {"agree": 2, "disagree": 0, "too_close_to_tell": 1}, "mean_difference": -0.0333, "mean_absolute_difference_as_percent_of_the_mean_size": 1.9, "mean_absolute_difference_in_changes_between_members_as_percent_of_their_mean_size": 9.4}, "ωB97M-V against r²SCAN+rVV10": {"on_each_member's_sign": {"agree": 3, "disagree": 0}, "on_each_pair's_order": {"agree": 2, "disagree": 0, "too_close_to_tell": 1}, "mean_difference": -0.0367, "mean_absolute_difference_as_percent_of_the_mean_size": 2.1, "mean_absolute_difference_in_changes_between_members_as_percent_of_their_mean_size": 3.1}}}]}